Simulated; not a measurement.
{"formula": "Bi2MgO4", "space_group": "P4_2/mbc", "property": "phonon spectrum", "method": {"name": "harmonic phonons by finite displacements in r²SCAN", "program": "Our DFT code for the forces and phonopy 4.13 for the interpolation, with our own scripts for the force constants and sums", "known_error": "In our tests of r²SCAN, 11 of 136 crystals with a measured structure had an imaginary mode, and in 7 crystals whose lowest mode was at 20i to 73i cm⁻¹, VASP's lay within 9 cm⁻¹ of it."}, "notes": ["The force constants are from frozen waves at 6 distinct wavevectors, on a superlattice that is at least 12 Å across.", "The LO–TO splitting is from Born charges and ε∞ found by perturbation theory in our DFT code with r²SCAN.", "The zone's boundary is listed only where a wave doubles the cell.", "The dispersion's lines are in the reciprocal axes of the conventional cell, and run from Γ up to the wave that doubles the primitive cell. A point with * is interpolated, which is least sure for the lowest branches, and can make a real mode imaginary. At ζ = 0 the longitudinal modes have their shift for that direction. A mode with * that lies below the lowest calculated one may be the interpolation's own error.", "A negative frequency is an imaginary one.", "The vibrations are calculated without spin–orbit coupling, which can shift them with such heavy atoms.", "The remaining notes are on the crystal's structure and ground state.", "With spin–orbit coupling a gap in r²SCAN is usually too narrow, so it needn't be nearer the real one than the gap without."], "caution": "Some of these results are doubtful; see the notes after them.", "values": {"has_imaginary_modes": true, "most_imaginary_frequency_cm-1": -13, "most_imaginary_at": "X", "highest_frequency_cm-1": 703, "optical_frequencies_at_gamma_cm-1": [29, 29, 41, 46, 53, 69, 69, 79, 79, 80, 85, 87, 87, 87, 92, 93, 104, 120, 120, 122, 122, 131, 137, 137, 143, 167, 167, 168, 182, 184, 225, 254, 254, 275, 275, 278, 278, 279, 286, 290, 290, 313, 313, 345, 350, 362, 362, 362, 362, 364, 376, 376, 389, 390, 390, 393, 404, 456, 484, 484, 485, 488, 488, 510, 522, 557, 558, 558, 559, 561, 572, 572, 580, 580, 590, 622, 662, 664, 670, 670, 703], "frequencies_at_zone_boundary_cm-1": {"X": [-13, -13, 34, 34, 38, 38, 48, 48, 59, 59, 77, 77, 84, 84, 87, 87, 98, 98, 101, 101, 122, 122, 123, 123, 128, 128, 135, 135, 173, 173, 175, 175, 199, 199, 255, 255, 269, 269, 278, 278, 290, 290, 313, 313, 316, 316, 331, 331, 363, 363, 366, 366, 367, 367, 381, 381, 391, 391, 400, 400, 474, 474, 482, 482, 503, 503, 528, 528, 557, 557, 560, 560, 562, 562, 583, 583, 598, 598, 649, 649, 667, 667, 697, 697], "Z": [-13, -13, 56, 56, 57, 57, 62, 62, 66, 66, 66, 66, 84, 84, 85, 85, 96, 96, 112, 112, 124, 124, 129, 129, 143, 143, 158, 158, 174, 174, 186, 186, 243, 243, 246, 246, 267, 267, 270, 270, 298, 298, 316, 316, 325, 325, 340, 340, 349, 349, 354, 354, 355, 355, 360, 360, 376, 376, 421, 421, 471, 471, 474, 474, 492, 492, 506, 506, 545, 545, 569, 569, 577, 577, 608, 608, 627, 627, 660, 660, 672, 672, 679, 679], "M": [9, 9, 16, 16, 32, 32, 33, 33, 65, 65, 88, 88, 88, 88, 91, 91, 96, 96, 96, 96, 110, 110, 123, 123, 133, 133, 136, 136, 173, 173, 178, 178, 200, 200, 241, 241, 275, 275, 291, 291, 292, 292, 313, 313, 313, 313, 328, 328, 360, 360, 363, 363, 375, 375, 379, 379, 391, 391, 391, 391, 487, 487, 489, 489, 500, 500, 512, 512, 558, 558, 560, 560, 565, 565, 568, 568, 624, 624, 648, 648, 674, 674, 688, 688], "R": [31, 31, 34, 34, 46, 46, 57, 57, 70, 70, 71, 71, 83, 83, 84, 84, 106, 106, 111, 111, 125, 125, 126, 126, 149, 149, 160, 160, 167, 167, 179, 179, 238, 238, 244, 244, 273, 273, 275, 275, 313, 313, 319, 319, 332, 332, 332, 332, 343, 343, 346, 346, 357, 357, 360, 360, 397, 397, 397, 397, 471, 471, 480, 480, 498, 498, 502, 502, 553, 553, 555, 555, 586, 586, 593, 593, 648, 648, 649, 649, 671, 671, 677, 677], "A": [38, 38, 38, 38, 40, 40, 40, 40, 70, 70, 70, 70, 88, 88, 88, 88, 107, 107, 107, 107, 123, 123, 123, 123, 157, 157, 157, 157, 169, 169, 169, 169, 250, 250, 250, 250, 273, 273, 273, 273, 320, 320, 320, 320, 326, 326, 326, 326, 343, 343, 343, 343, 362, 362, 362, 362, 391, 391, 391, 391, 485, 485, 485, 485, 495, 495, 495, 495, 555, 555, 555, 555, 583, 583, 583, 583, 663, 663, 663, 663, 663, 663, 663, 663]}, "dispersion_cm-1": {"(ζ, 0, 0)": {"ζ = 0": [0, 0, 0, 29, 29, 41, 46, 53, 69, 77, 79, 80, 80, 85, 87, 87, 87, 92, 93, 104, 119, 120, 122, 122, 131, 137, 137, 143, 167, 168, 168, 182, 184, 225, 254, 262, 275, 278, 278, 279, 279, 286, 290, 290, 313, 313, 345, 350, 362, 362, 362, 364, 375, 376, 382, 389, 390, 390, 393, 404, 456, 484, 485, 488, 488, 510, 522, 534, 557, 558, 558, 559, 561, 572, 572, 580, 590, 622, 630, 662, 664, 670, 686, 703], "ζ = 1/4*": [-18, 24, 25, 27, 33, 35, 43, 48, 70, 71, 76, 77, 82, 85, 86, 88, 92, 94, 100, 102, 120, 121, 122, 122, 132, 132, 133, 141, 168, 171, 175, 180, 183, 217, 254, 258, 269, 273, 278, 278, 290, 290, 293, 306, 313, 313, 337, 352, 354, 362, 363, 364, 372, 379, 381, 381, 390, 392, 393, 404, 462, 481, 482, 486, 495, 508, 524, 532, 557, 558, 559, 559, 560, 568, 576, 585, 589, 613, 638, 658, 664, 670, 690, 701], "ζ = 1/3*": [-19, 18, 30, 34, 34, 36, 41, 47, 65, 68, 76, 77, 83, 85, 86, 88, 95, 96, 101, 102, 121, 122, 122, 122, 130, 131, 133, 139, 169, 172, 176, 178, 187, 212, 254, 257, 268, 272, 278, 278, 290, 290, 301, 313, 313, 315, 331, 346, 358, 363, 363, 364, 370, 376, 380, 381, 391, 392, 395, 404, 466, 480, 481, 485, 497, 507, 525, 531, 557, 558, 559, 559, 560, 566, 578, 588, 589, 608, 641, 656, 665, 669, 692, 700], "ζ = 1/2": [-13, -13, 34, 34, 38, 38, 48, 48, 59, 59, 77, 77, 84, 84, 87, 87, 98, 98, 101, 101, 122, 122, 123, 123, 128, 128, 135, 135, 173, 173, 175, 175, 199, 199, 255, 255, 269, 269, 278, 278, 290, 290, 313, 313, 316, 316, 331, 331, 363, 363, 366, 366, 367, 367, 381, 381, 391, 391, 400, 400, 474, 474, 482, 482, 503, 503, 528, 528, 557, 557, 560, 560, 562, 562, 583, 583, 598, 598, 649, 649, 667, 667, 697, 697]}, "(ζ, ζ, 0)": {"ζ = 0": [0, 0, 0, 29, 29, 41, 46, 53, 69, 77, 79, 80, 80, 85, 87, 87, 87, 92, 93, 104, 119, 120, 122, 122, 131, 137, 137, 143, 167, 168, 168, 182, 184, 225, 254, 262, 275, 278, 278, 279, 279, 286, 290, 290, 313, 313, 345, 350, 362, 362, 362, 364, 375, 376, 382, 389, 390, 390, 393, 404, 456, 484, 485, 488, 488, 510, 522, 534, 557, 558, 558, 559, 561, 572, 572, 580, 590, 622, 630, 662, 664, 670, 686, 703], "ζ = 1/4*": [-19, -6, 24, 31, 35, 38, 44, 46, 57, 69, 82, 82, 84, 85, 90, 91, 91, 91, 100, 102, 117, 122, 122, 123, 126, 133, 135, 139, 169, 175, 176, 178, 185, 211, 249, 251, 276, 277, 278, 283, 290, 291, 298, 312, 313, 313, 331, 345, 359, 362, 363, 363, 370, 378, 380, 381, 390, 391, 392, 403, 469, 481, 487, 487, 496, 506, 516, 528, 557, 558, 559, 559, 560, 569, 571, 577, 604, 617, 642, 657, 664, 672, 687, 699], "ζ = 1/2": [9, 9, 16, 16, 32, 32, 33, 33, 65, 65, 88, 88, 88, 88, 91, 91, 96, 96, 96, 96, 110, 110, 123, 123, 133, 133, 136, 136, 173, 173, 178, 178, 200, 200, 241, 241, 275, 275, 291, 291, 292, 292, 313, 313, 313, 313, 328, 328, 360, 360, 363, 363, 375, 375, 379, 379, 391, 391, 391, 391, 487, 487, 489, 489, 500, 500, 512, 512, 558, 558, 560, 560, 565, 565, 568, 568, 624, 624, 648, 648, 674, 674, 688, 688]}, "(0, 0, ζ)": {"ζ = 0": [0, 0, 0, 29, 29, 41, 46, 53, 69, 69, 79, 79, 85, 87, 87, 87, 92, 93, 104, 113, 119, 119, 122, 122, 131, 137, 137, 143, 167, 167, 168, 182, 184, 225, 254, 254, 275, 275, 278, 278, 279, 286, 290, 290, 313, 313, 345, 350, 362, 362, 362, 364, 376, 376, 389, 390, 390, 393, 404, 404, 456, 484, 484, 485, 488, 488, 510, 522, 557, 558, 558, 559, 572, 572, 580, 580, 590, 622, 662, 664, 670, 670, 679, 703], "ζ = 5/24*": [-18, -18, 39, 45, 45, 49, 53, 56, 66, 66, 73, 73, 82, 84, 90, 97, 99, 99, 110, 110, 110, 116, 132, 132, 132, 139, 139, 148, 168, 168, 177, 190, 205, 217, 250, 250, 261, 261, 281, 284, 297, 297, 299, 299, 319, 319, 337, 347, 359, 359, 360, 360, 367, 370, 370, 383, 383, 387, 409, 418, 459, 478, 478, 482, 492, 492, 507, 515, 548, 548, 566, 566, 573, 573, 594, 600, 600, 620, 665, 665, 668, 668, 677, 697], "ζ = 1/4*": [-17, -17, 45, 48, 48, 50, 56, 57, 65, 65, 72, 72, 81, 83, 89, 96, 102, 102, 108, 108, 114, 116, 132, 134, 134, 137, 141, 152, 169, 169, 176, 199, 213, 214, 249, 249, 257, 257, 282, 283, 301, 301, 304, 304, 321, 321, 331, 348, 351, 358, 358, 359, 367, 367, 368, 380, 380, 385, 411, 420, 460, 477, 477, 481, 492, 492, 507, 513, 546, 546, 568, 569, 572, 572, 596, 606, 606, 618, 666, 666, 667, 667, 677, 695], "ζ = 1/2": [-13, -13, 56, 56, 57, 57, 62, 62, 66, 66, 66, 66, 84, 84, 85, 85, 96, 96, 112, 112, 124, 124, 129, 129, 143, 143, 158, 158, 174, 174, 186, 186, 243, 243, 246, 246, 267, 267, 270, 270, 298, 298, 316, 316, 325, 325, 340, 340, 349, 349, 354, 354, 355, 355, 360, 360, 376, 376, 421, 421, 471, 471, 474, 474, 492, 492, 506, 506, 545, 545, 569, 569, 577, 577, 608, 608, 627, 627, 660, 660, 672, 672, 679, 679]}}, "density_of_states": {"bin_width_cm-1": 40, "percent_of_modes": [4, 9, 11, 8, 6, 1, 5, 8, 8, 9, 1, 2, 7, 4, 6, 2, 6, 2], "percent_imaginary": 0.5}, "mean_frequency_cm-1": null, "zero_point_energy_meV_per_atom": null, "vibrational_entropy_J_per_K_mol_atoms": null, "isochoric_heat_capacity_J_per_K_mol_atoms": null}, "structure": {"cell": {"a": 8.553, "c": 6.183}, "sites": [["Bi", "8h", 0.1612, 0.1697, 0], ["Mg", "4d", 0, 0.5, 0.25], ["O", "8g", 0.173, 0.673, 0.25], ["O", "8h", 0.1392, 0.4085, 0]], "relaxed_in": "r²SCAN", "starting_structure": "a guess, made by putting other elements into another crystal's structure, and relaxing or resizing it with learned potentials"}, "ground_state": {"method": "r²SCAN", "program": "our DFT code", "energy_above_hull_meV_per_atom": 10, "magnetic_order": "none"}, "notes_on_the_results": {"notes": ["There are imaginary modes at 2 of the 6 wavevectors that were calculated. The lowest calculated mode is 13i cm⁻¹ at X. It has 59% of its kinetic energy on Bi and 36% on O. O moves furthest. So the crystal would probably distort at 0 K, unless zero-point motion prevents it. Heat can make such a structure stable, which harmonic phonons can't show.", "The optical frequencies at Γ are without the shift of the longitudinal modes, which takes none above the highest.", "The sums over the modes don't count as values, since they need every mode to be real. With every imaginary mode, which is 0.5% of all, taken as a real one of the same size, the sums over the zone give a mean frequency of 308 cm⁻¹, a zero-point energy of 57.3 meV per atom, and at 298 K an entropy of 25.8 and a heat capacity of 20.0 J/(K·mol of atoms). The lowest gap in the spectrum runs from 423 to 456 cm⁻¹.", "The remaining notes are on the crystal's structure and ground state.", "Learned potentials relaxed some other structures of this formula and put them higher, and DFT didn't calculate them, so one may still be lower.", "Without spin–orbit coupling, a wide gap in r²SCAN of an oxide of Bi is typically within about 10% of the measured edge of absorption."]}, "run_times": {"this_property": ["Our DFT code, r²SCAN single point (28 atoms, 64 k-points): 46 s on 4 vCPUs (AMD EPYC).", "Our DFT code, r²SCAN single point, 57 runs: from 22 s (28 atoms, 64 k-points) to 3.6 min (56 atoms, 32 k-points) on 16 vCPUs (AMD EPYC), summing to 72 min.", "Our DFT code, r²SCAN DFPT permittivity and Born charges with their ground state (28 atoms, 54 k-points, further k-points of its own for the field's response): 38 s on 16 vCPUs (AMD EPYC).", "phonopy, phonon spectrum and thermal properties from given force constants (28 atoms): 5 s on 4 vCPUs (AMD EPYC).", "phonopy, phonon density of states from given force constants (28 atoms): 2 s on 4 vCPUs (AMD EPYC).", "phonopy, phonon dispersion from given force constants (28 atoms): 2 s on 4 vCPUs (AMD EPYC).", "Together these used 20 vCPU-hours."]}}